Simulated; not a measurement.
{"property": "nucleation of a metal on a surface: a small cluster, flat against heaped", "metal": "W", "atoms": 2, "substrate": "Ta(110)", "series": ["W clusters on Ta(110), by the number of atoms", "Clusters of 2 atoms on Ta(110), by the metal", "Clusters of 2 W atoms, by the substrate"], "slab": "The slab was cut from the bulk crystal, and its lowest 48 atoms are held. Its cell has 96 atoms.", "method": "Plane-wave PAW DFT, with a dipole correction, a 3×3 k-mesh and 0.15 eV of Gaussian smearing, from which the energies are extrapolated to none. r²SCAN+rVV10 (cutoff 450 eV) chose the structures. RPBE (420 eV) and PBEsol (420 eV) relaxed those again wherever they give a value, with no wider search. Each of these has its own lattice constant. In the DFT code each final energy had a search for lower electronic states with collinear spins, which doesn't try every magnetic order. There is no spin–orbit, zero-point or thermal term, and no vibrations were calculated. The free atom is in each method's lowest state, which needn't be the real atom's.", "search": "The learned potentials PET-MAD-S v1.6.0 and PET-OMat-S v1.0.0 (with D3) relaxed 200 random, grown and altered starts, and any that split or came within 4.3 Å of its periodic image was dropped. r²SCAN+rVV10 at 450 eV on a 2×2 k-mesh shifted off Γ began to relax 2 of their low structures, and went on with 1, of which 1 had the full settings. A potential also chose some of the relaxations' steps, but every structure here ends on DFT's own forces (at most 0.06 eV/Å, or 0.08 in the other relaxed methods).", "definitions": "A cluster is heaped if an atom sits on top of others, or stands over 1.2 Å above one and clearly further from the slab, so an upright one counts. Any other is called flat, and can be tilted, puckered or even three-dimensional. Either may be a saddle. One under which a bond of the slab has parted counts apart, as reacted. Reactions, alloying and defects weren't searched for. But for their difference, the energies are of the lower of flat and heaped, and a positive binding is a gain.", "known_errors": "This method missed our own marks against measurements. In r²SCAN+rVV10, dimers' binding on metals had a median error of 47% (0.09 eV; always guessing the measured median gives 34%), too strong in 6 of 14, with the right sign in 10 of 11 changes over 0.1 eV. Lone atoms' binding, nearly all on metals, had a median error of 26% (0.53 eV; always guessing the measured median gives 15%), too strong in 21 of 26, with the right sign in 48 of 62 changes over 0.1 eV. Whether the flat cluster of six is the lower gave the observed wetting in 50 of 59 pairs, and wrongly said 'wets' in 9 and 'does not wet' in 0, while guessing that metals alone are wetted gets 50. No nitride, silica or passivated face was among these. A search of twice the effort from another seed, on 25 random pairs of this sort, ended over 0.1 eV lower for 8 of 129 structures and as much higher for 1 (by at most 1.2 eV, or 11% of that one's binding against free atoms). It found 6 forms that the first hadn't, and missed 3. With a denser mesh (and a metal one layer thicker) or a wider sheet, the binding per atom of 12 clusters of four against free atoms moved by at most 0.09 eV (2%). Heaped less flat moved by at most 0.11 eV (10% of its mean size), but for one case whose new search missed the lowest heap, by 2.0 eV.", "energies_eV": {"binding per atom, against lone adatoms": {"r²SCAN+rVV10": 0.25, "RPBE": 0.22, "PBEsol": 0.28}, "binding of the last atom, against a lone adatom": {"r²SCAN+rVV10": 0.49, "RPBE": 0.43, "PBEsol": 0.57}, "energy per atom over the bulk metal": {"r²SCAN+rVV10": 1.61, "RPBE": 1.35, "PBEsol": 1.62}, "binding per atom, against free atoms": {"r²SCAN+rVV10": 6.74, "RPBE": 6.3, "PBEsol": 7.52}}, "agreement_on_the_sign": {"binding per atom, against lone adatoms": "all 3 methods agree"}, "forms_not_found": {"heaped": "The potentials' search gave no heaped structure, so DFT tried none."}, "structures_in_r²SCAN+rVV10": {"surface_cell_ang": [[11.41, -8.07], [7.61, 10.76]], "flat": {"shape": "a line", "raised_atoms": 0, "distances_between_neighbours_ang": [2.4], "each_atom's_nearest_in_the_slab_ang": ["Ta 2.52, Ta 2.60, Ta 2.88", "Ta 2.52, Ta 2.60, Ta 2.88"], "heights_over_the_clean_slab's_highest_atom_but_H_ang": [1.92, 1.92], "largest_move_of_a_slab_atom_but_H_ang": 0.12, "bader_charge_e": -0.97, "atoms'_Hirshfeld_moments_muB": [0.0, 0.0], "moment_of_the_cell_muB": 0.0, "work_function_eV": 4.6, "binding_within_the_cluster_lifted_off_and_frozen_eV": 3.21, "binding_of_that_frozen_cluster_to_the_slab_eV": 10.27, "distance_to_its_periodic_image_ang": 11.9, "atoms_from_its_middle_ang": ["W 1.20 0.04 0.00", "W -1.20 -0.04 0.00"], "nearest_slab_atoms_ang": ["Ta -0.45 1.43 -1.91", "Ta 0.45 -1.43 -1.91", "Ta 2.37 1.36 -1.92", "Ta -2.37 -1.37 -1.92", "Ta -3.34 1.34 -1.84", "Ta 3.34 -1.34 -1.84"]}}, "lone_adatom": {"binding_against_the_free_atom_eV": {"r²SCAN+rVV10": 6.49, "RPBE": 6.09, "PBEsol": 7.24}, "in_r²SCAN+rVV10": {"each_atom's_nearest_in_the_slab_ang": ["Ta 2.48, Ta 2.48, Ta 2.78, Ta 2.78"], "heights_over_the_clean_slab's_highest_atom_but_H_ang": [1.67], "largest_move_of_a_slab_atom_but_H_ang": 0.14, "bader_charge_e": -0.68, "atoms'_Hirshfeld_moments_muB": [0.0], "moment_of_the_cell_muB": 0.0, "work_function_eV": 4.76}}, "free_atom's_unpaired_electrons": {"r²SCAN+rVV10": 6.0, "RPBE": 6.0, "PBEsol": 6.0}, "bulk_metal_cohesive_energy_eV": {"r²SCAN+rVV10": 8.35, "RPBE": 7.65, "PBEsol": 9.14}, "clean_slab_in_r²SCAN+rVV10": {"work_function_eV": 4.99}, "run_times": ["search for a cluster's structures on the learned potential PET-MAD-S v1.6.0, 2 runs (97 to 98 atoms): 128 to 365 s each on 8 vCPUs (AMD EPYC).", "search for a cluster's structures on the learned potential PET-OMat-S v1.0.0, 2 runs (97 to 98 atoms): 142 to 260 s each on 8 vCPUs (AMD EPYC).", "r²SCAN+rVV10 points of a first look at a cluster (first steps chosen on PET-MAD-S v1.6.0, corrected to them), in the DFT code, 2 runs (97 to 98 atoms): 484 to 488 s each on 32 vCPUs (AMD EPYC).", "r²SCAN+rVV10 points of a first look at a cluster (first steps chosen on PET-OMat-S v1.0.0, corrected to them), in the DFT code, 2 runs (97 to 98 atoms): 387 to 566 s each on 32 vCPUs (AMD EPYC).", "r²SCAN+rVV10 points that relax a cluster, with the search for lower states (first steps chosen on PET-MAD-S v1.6.0, corrected to them), in the DFT code, 2 runs (97 to 98 atoms): 1,302 to 1,422 s each on 32 vCPUs (AMD EPYC).", "RPBE points that relax a cluster, with the search for lower states (first steps chosen on PET-MAD-S v1.6.0, corrected to them), in the DFT code, 2 runs (97 to 98 atoms): 470 to 598 s each on 32 vCPUs (AMD EPYC).", "PBEsol points that relax a cluster, with the search for lower states (first steps chosen on PET-MAD-S v1.6.0, corrected to them), in the DFT code, 2 runs (97 to 98 atoms): 403 to 654 s each on 32 vCPUs (AMD EPYC).", "r²SCAN+rVV10 single points of a cluster lifted off its slab, with the search for lower states, in the DFT code (2 atoms): 109 s on 8 vCPUs (AMD EPYC).", "r²SCAN+rVV10 relaxation of a bulk metal in the DFT code, 2 runs (1 atoms): 9 to 12 s each on 8 vCPUs (AMD EPYC).", "r²SCAN+rVV10 relaxation of a clean slab (96 atoms): 1,043 s on 32 vCPUs (AMD EPYC).", "test of whether clusters break a slab's bonds, on the learned potential PET-MAD-S v1.6.0 (100 atoms): 105 s on 4 vCPUs (AMD EPYC).", "test of whether clusters break a slab's bonds, on the learned potential PET-OMat-S v1.0.0 (100 atoms): 91 s on 4 vCPUs (AMD EPYC).", "RPBE relaxation of a bulk metal in the DFT code, 2 runs (1 atoms): 7 to 9 s each on 8 vCPUs (AMD EPYC).", "RPBE relaxation of a clean slab, 2 runs (96 atoms): 118 to 890 s each on 16 vCPUs (AMD EPYC).", "PBEsol relaxation of a bulk metal in the DFT code, 2 runs (1 atoms): 8 s each on 8 vCPUs (AMD EPYC).", "PBEsol relaxation of a clean slab, 2 runs (96 atoms): 61 to 796 s each on 16 vCPUs (AMD EPYC).", "r²SCAN+rVV10 single point of a clean slab, with the search for lower states, in the DFT code (96 atoms): 1,718 s on 16 vCPUs (AMD EPYC).", "r²SCAN+rVV10 states of a free atom in the DFT code (1 atoms): 31 s on 8 vCPUs (AMD EPYC).", "RPBE single point of a clean slab, with the search for lower states, in the DFT code (96 atoms): 978 s on 16 vCPUs (AMD EPYC).", "RPBE states of a free atom in the DFT code (1 atoms): 13 s on 8 vCPUs (AMD EPYC).", "PBEsol single point of a clean slab, with the search for lower states, in the DFT code (96 atoms): 1,102 s on 16 vCPUs (AMD EPYC).", "PBEsol states of a free atom in the DFT code (1 atoms): 13 s on 8 vCPUs (AMD EPYC)."]}